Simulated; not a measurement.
{"property": "binding of a point defect to a dislocation", "host": "Al", "host_structure": "fcc", "dislocation": "1/2⟨110⟩ 60° dislocation", "burgers_vector": "1/2⟨110⟩, 2.84 Å long", "line": "⟨110⟩", "glide_plane": "{111}", "defect": "Sn in place of Al", "series": ["Substitutes for Al, and its vacancy, at the 1/2⟨110⟩ 60° dislocation in Al, by defect", "Sn in place of Al at the dislocations of Al, by dislocation", "Substitutional Sn at the 1/2⟨110⟩ 60° dislocation in fcc elements, by host"], "definition": "The defect's energy in the perfect crystal less that at its best place found at the core, each over the same cell without it, so that a positive value means attraction. The defect is defined by the atoms added and removed, and may take any shape.", "cell": "A periodic cell of 630 atoms, 8.5 Å long along the line, has two straight dislocations of opposite sign. Each lies 24 Å from the nearest other, and the cell was strained to cancel its mean normal stresses across the line, which leaves shear stresses of up to 0.4 GPa. Like dislocations repeat every 43 Å on a glide plane, which makes a split or spread core narrower than a lone one. One dislocation takes the defect.", "method": "Plane-wave PAW DFT in our DFT code, at 0 K, with no vibrations or spin–orbit coupling. Every run has a cutoff of 330 eV (the middle of its fade, and below the program's default for many elements) and Gaussian smearing of 0.25 eV. PBEsol relaxed the structures, at its own lattice. The values in r²SCAN and RPBE are single points on those, scaled to each one's own volume. Each supercell's energy follows our DFT code's search for lower electronic states, magnetic ones included. The reference is a perfect supercell of 243 atoms with the same length along the line. Forces are under 0.02 eV/Å, with the atoms over 11 Å across the line from the defect held, on a 1×1×2 k-mesh that is shifted by a quarter step. Half-shifted meshes of 2×2×7 and 3×3×7 in the two cells, run from the same moments with no new search, change PBEsol's binding by -0.01 eV, which is added to each method's value. They also decide between places within 0.08 eV.", "search": "At the core the learned potential PET-MAD made 39 relaxations, from unlike sites and from random leaps. DFT relaxed 5 structures: the lowest of those and some sites picked for their strain or bonding. The perfect crystal was searched likewise, with 1 in DFT.", "known_errors": "This kind of calculation narrowly missed its check against measurements. r²SCAN gave 9 of 13 bindings within a factor of 1.5 (median error 18%), while H in Al, N in Fe, O in Ta and Ag in Al were 36 to 70% too weak. Differences between like cases had 13 of 16 signs right, but a median error of 53%, where 50% was allowed. That covers only the hosts Al, Fe, Ni, Cu, Ag, Ta and W. In a test with embedded-atom potentials, this cell bound a vacancy 15% more strongly in Al and 26% more strongly in Cu than a cell over twice as wide. In 5 DFT repeats, a line at least half as long again changed the binding by 0.015 eV (3%) on average. In 11 random cases, a search twice as wide and from another seed changed none by over 0.03 eV (3%). On nine bindings in Al, Cu, Mo and W, eight of them in smaller cells, r²SCAN in VASP differed by 0.012 eV (2%) on average, and by at most 0.035 eV (9%). On 27 in Al, Nb and Ta it differed by 0.029 eV (4%) on average, and most for Fe, whose moments differed too: by 0.12 eV (14%) in Ta, and by 0.23 eV in Nb, where our DFT code found no binding. In 58 tests of r²SCAN, PBEsol and RPBE on small cells, these settings gave forces within 0.5% of those at 600 eV with the default cores.", "binding_energy_eV": {"PBEsol": 0.41, "r²SCAN": 0.48, "RPBE": 0.42}, "agreement": "All find attraction. They span 0.07 eV, or 16% of their mean size.", "by_place": {"about": "PBEsol's binding at each unlike place that it relaxed, on the relaxations' mesh, plus the finer meshes' change of the best place's binding. So the other rows can be 0.1 eV off.", "columns": ["x from the core's middle (Å)", "y", "the clean site's volume (% over the crystal's)", "nearest atoms", "binding (eV)"], "rows": [[-2.5, 1.4, 8.2, "13 Al at 2.86–3.42 Å", 0.41], [6.2, -12.6, -0.1, "12 Al at 2.89–2.95 Å", -0.01, "between the dislocations"], [-2.6, -0.9, -2.3, "11 Al at 2.79–3.05 Å", -0.06], [-1.9, -3.4, -2.6, "12 Al at 2.82–3.02 Å", -0.12]]}, "structures_in_PBEsol": {"about": "Of the main states. Atoms are given in Å from the guest, with z along the line, and at the core y normal to {111}. The crystal's nearest neighbours are 2.84 Å apart. A Löwdin charge depends on its basis, and suits only a comparison of the two places.", "clean_core": {"atoms_unlike_the_crystal's_by_common_neighbour_analysis_in_2.84_ang_of_line": {"hcp": 4, "other": 4}}, "at_the_core": {"ang_from_the_core's_middle": 2.8, "side": "away from the extra half-plane (stretched)", "clean_site's_Voronoi_volume_percent_over_the_crystal's": 8.2, "nearest_atoms": "13 Al at 2.86–3.42 Å", "ang_off_its_site": 0.08, "host_atoms_that_moved_over_0.3_bonds": 0, "Lowdin_charge_e": 0.16, "moment_added_to_the_cell_muB": 0.0, "atoms": ["Sn 0.00 0.00 0.00", "Al -0.17 -2.53 1.32", "Al -1.02 2.32 -1.34", "Al -0.15 -0.03 2.89", "Al -0.15 -0.07 -2.90", "Al 1.83 2.27 0.19", "Al -0.17 -2.52 -1.56", "Al -0.99 2.32 1.58", "Al 2.81 -0.04 -1.39", "Al 2.80 -0.04 1.48", "Al -2.87 0.06 -1.42", "Al -2.86 0.07 1.44", "Al 2.16 -2.43 -0.15", "Al -2.50 -2.34 -0.08", "Al 1.64 2.17 -2.65", "Al 1.66 2.19 3.01", "Al 2.14 -2.41 2.68"]}, "in_the_perfect_crystal": {"nearest_atoms": "12 Al at 2.90–2.93 Å", "ang_off_its_site": 0.0, "host_atoms_that_moved_over_0.3_bonds": 0, "Lowdin_charge_e": 0.14, "moment_added_to_the_cell_muB": 0.0, "atoms": ["Sn 0.00 0.00 0.00", "Al 0.00 0.00 -2.90", "Al 0.00 0.00 2.90", "Al 2.54 0.00 -1.46", "Al -0.85 2.39 1.46", "Al -2.54 0.00 1.46", "Al 0.85 -2.39 -1.46", "Al -0.85 2.39 -1.46", "Al 0.85 -2.39 1.46", "Al -2.54 0.00 -1.46", "Al 2.54 0.00 1.46", "Al 1.69 2.39 0.00", "Al -1.69 -2.39 0.00", "Al 1.64 2.32 2.83", "Al -1.64 -2.32 -2.83", "Al 1.64 2.32 -2.83", "Al -1.64 -2.32 2.83", "Al -3.28 2.32 0.00", "Al 3.28 -2.32 0.00"]}}, "run_times": ["PBEsol relaxation of the host alone in the dipole's cell, with a search for lower electronic states, in our DFT code (630 atoms): 513 s on 32 vCPUs (AMD EPYC).", "a search of a defect's sites and shapes, with the learned potential PET-MAD, 2 runs (243 to 630 atoms): 106 to 119 s each on 16 vCPUs (Intel Xeon).", "PBEsol relaxation of the defect in the dipole's cell, with a search for lower electronic states, in our DFT code, 5 runs (630 atoms): 560 to 1,268 s each on 32 vCPUs (AMD EPYC, Intel Xeon).", "PBEsol single point of the host alone in the dipole's cell, on a finer mesh, in our DFT code (630 atoms): 22 s on one H100.", "PBEsol single point of the defect in the dipole's cell, on a finer mesh, in our DFT code (630 atoms): 25 s on one H100.", "r²SCAN single point of the defect in the dipole's cell, with a search for lower electronic states, in our DFT code (630 atoms): 36 s on one H100.", "r²SCAN single point of the host alone in the dipole's cell, with a search for lower electronic states, in our DFT code (630 atoms): 591 s on 32 vCPUs (AMD EPYC).", "RPBE single point of the defect in the dipole's cell, with a search for lower electronic states, in our DFT code (630 atoms): 28 s on one H100.", "RPBE single point of the host alone in the dipole's cell, with a search for lower electronic states, in our DFT code (630 atoms): 409 s on 32 vCPUs (AMD EPYC).", "PBEsol relaxation of the host alone in the perfect supercell, with a search for lower electronic states, in our DFT code (243 atoms): 136 s on 8 vCPUs (AMD EPYC).", "PBEsol relaxation of the defect in the perfect supercell, with a search for lower electronic states, in our DFT code (243 atoms): 267 s on 8 vCPUs (Intel Xeon).", "PBEsol single point of the host alone in the perfect supercell, on a finer mesh, in our DFT code (243 atoms): 67 s on 32 vCPUs (AMD EPYC).", "PBEsol single point of the defect in the perfect supercell, on a finer mesh, in our DFT code (243 atoms): 669 s on 32 vCPUs (Intel Xeon).", "r²SCAN single point of the defect in the perfect supercell, with a search for lower electronic states, in our DFT code (243 atoms): 468 s on 8 vCPUs (Intel Xeon).", "r²SCAN single point of the host alone in the perfect supercell, with a search for lower electronic states, in our DFT code (243 atoms): 176 s on 8 vCPUs (AMD EPYC).", "RPBE single point of the defect in the perfect supercell, with a search for lower electronic states, in our DFT code (243 atoms): 351 s on 8 vCPUs (Intel Xeon).", "RPBE single point of the host alone in the perfect supercell, with a search for lower electronic states, in our DFT code (243 atoms): 156 s on 8 vCPUs (AMD EPYC)."]}